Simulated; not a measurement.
{"series": "Wet etching by F⁻, with 3 further water molecules: Ge–SiH₃, with OH or F on the centre", "what_changes": "the number of F groups on the centre", "about": "These values are gathered from the members' own records, and the series may have further members that aren't given here. A pair of members is compared in the methods that have both. The methods disagree on it if two put it in opposite orders, each by more than any stated margin, and it's otherwise too close to tell if one is within that margin. Signs are counted likewise. A percentage is null where the mean size is within the margin. Agreement between methods doesn't show that they're right.", "quantities": [{"quantity": "the free-energy barrier at 25 °C, in kJ/mol, as the largest rise from the separate reactants, their complex or an intermediate", "methods_and_checks": ["Each cluster is a free molecule, whose name gives the bond that breaks after a dash, or as atoms 1 and 2 of its SMILES, and one step's rate isn't a film's etch rate. The functionals' values are def2-TZVPD single points by PySCF 2.15.1, in SMD water unless another continuum is named, on B3LYP-D4's structures, which a learned potential proposed, and with B3LYP-D4's vibrations. Any CCSD(T) is Psi4 1.11's DLPNO, with MP2's correction to the basis limit and ωB97M-V's solvation. The separate reactants are the cluster alone, and the etchant with its waters, each at 1 mol/L but for water, which is pure. Every method's barrier is along the path whose top is the lowest found by ωB97M-V, though it may start from a minimum beside that path, and every method's highest free energy is on that same path, which needn't be the lowest by the other methods. These calculations missed their check against measurements. ωB97M-V's barriers are 13 kJ/mol (17%) off on average for molecules in water, and order 49 of 53 clearly different pairs rightly, but its differences are about as far off as the measured ones are large. Against films' etch rates it's 27 kJ/mol (30%) off for Si, Ge and their compounds, and 44 (54%) too low for metals' oxides. It orders only 24 of 35 clear pairs of films rightly, and wrongly makes nitride faster than silica in dilute HF, and Ge slower than Si in H₂O₂."], "members": [{"member": "Ge(OH)₃–SiH₃", "note": "Associative.", "ωB97M-V": 140.9, "PBE0-D3(BJ)": 138.1, "r²SCAN-D4": 134.5, "LC-ωPBE-D3(BJ)": 160.1, "CCSD(T)": 152.6, "ωB97M-V in C-PCM": 125.6}, {"member": "Ge(OH)₂F–SiH₃", "note": "Associative. Its record lists a doubt.", "ωB97M-V": 155.6, "PBE0-D3(BJ)": 151.4, "r²SCAN-D4": 146.5, "LC-ωPBE-D3(BJ)": 173.5, "ωB97M-V in C-PCM": 149.4}, {"member": "Ge(OH)F₂–SiH₃", "note": "Associative.", "ωB97M-V": 154.7, "PBE0-D3(BJ)": 150.1, "r²SCAN-D4": 141.2, "LC-ωPBE-D3(BJ)": 166.3, "CCSD(T)": 176.5, "ωB97M-V in C-PCM": 150.0}, {"member": "GeF₃–SiH₃", "note": "Associative.", "ωB97M-V": 160.0, "PBE0-D3(BJ)": 150.0, "r²SCAN-D4": 135.0, "LC-ωPBE-D3(BJ)": 163.4, "CCSD(T)": 177.2, "ωB97M-V in C-PCM": 156.8}], "agreement": {"margin": 4.0, "all methods": {"on_each_member's_sign": {"agree": 4, "disagree": 0}, "on_each_pair's_order": {"agree": 2, "disagree": 2, "too_close_to_tell": 2}}, "PBE0-D3(BJ) against ωB97M-V": {"on_each_member's_sign": {"agree": 4, "disagree": 0}, "on_each_pair's_order": {"agree": 3, "disagree": 0, "too_close_to_tell": 3}, "mean_difference": -5.4, "mean_absolute_difference_as_percent_of_the_mean_size": 3.5, "mean_absolute_difference_in_changes_between_members_as_percent_of_their_mean_size": 37.8}, "r²SCAN-D4 against ωB97M-V": {"on_each_member's_sign": {"agree": 4, "disagree": 0}, "on_each_pair's_order": {"agree": 2, "disagree": 2, "too_close_to_tell": 2}, "mean_difference": -13.5, "mean_absolute_difference_as_percent_of_the_mean_size": 8.8, "mean_absolute_difference_in_changes_between_members_as_percent_of_their_mean_size": 103.4}, "LC-ωPBE-D3(BJ) against ωB97M-V": {"on_each_member's_sign": {"agree": 4, "disagree": 0}, "on_each_pair's_order": {"agree": 2, "disagree": 1, "too_close_to_tell": 3}, "mean_difference": 13.0, "mean_absolute_difference_as_percent_of_the_mean_size": 8.5, "mean_absolute_difference_in_changes_between_members_as_percent_of_their_mean_size": 92.3}, "ωB97M-V in C-PCM against ωB97M-V": {"on_each_member's_sign": {"agree": 4, "disagree": 0}, "on_each_pair's_order": {"agree": 5, "disagree": 0, "too_close_to_tell": 1}, "mean_difference": -7.35, "mean_absolute_difference_as_percent_of_the_mean_size": 4.8, "mean_absolute_difference_in_changes_between_members_as_percent_of_their_mean_size": 64.9}, "CCSD(T) against ωB97M-V": {"on_each_member's_sign": {"agree": 3, "disagree": 0}, "on_each_pair's_order": {"agree": 2, "disagree": 0, "too_close_to_tell": 1}, "mean_difference": 16.9, "mean_absolute_difference_as_percent_of_the_mean_size": 11.1, "mean_absolute_difference_in_changes_between_members_as_percent_of_their_mean_size": 52.9}}}, {"quantity": "the path's highest free energy above the separate reactants at 25 °C, in kJ/mol", "methods_and_checks": ["Each cluster is a free molecule, whose name gives the bond that breaks after a dash, or as atoms 1 and 2 of its SMILES, and one step's rate isn't a film's etch rate. The functionals' values are def2-TZVPD single points by PySCF 2.15.1, in SMD water unless another continuum is named, on B3LYP-D4's structures, which a learned potential proposed, and with B3LYP-D4's vibrations. Any CCSD(T) is Psi4 1.11's DLPNO, with MP2's correction to the basis limit and ωB97M-V's solvation. The separate reactants are the cluster alone, and the etchant with its waters, each at 1 mol/L but for water, which is pure. Every method's barrier is along the path whose top is the lowest found by ωB97M-V, though it may start from a minimum beside that path, and every method's highest free energy is on that same path, which needn't be the lowest by the other methods. These calculations missed their check against measurements. ωB97M-V's barriers are 13 kJ/mol (17%) off on average for molecules in water, and order 49 of 53 clearly different pairs rightly, but its differences are about as far off as the measured ones are large. Against films' etch rates it's 27 kJ/mol (30%) off for Si, Ge and their compounds, and 44 (54%) too low for metals' oxides. It orders only 24 of 35 clear pairs of films rightly, and wrongly makes nitride faster than silica in dilute HF, and Ge slower than Si in H₂O₂."], "members": [{"member": "Ge(OH)₃–SiH₃", "ωB97M-V": 140.9, "PBE0-D3(BJ)": 138.1, "r²SCAN-D4": 134.5, "LC-ωPBE-D3(BJ)": 160.1, "CCSD(T)": 152.6, "ωB97M-V in C-PCM": 125.6}, {"member": "Ge(OH)₂F–SiH₃", "ωB97M-V": 155.6, "PBE0-D3(BJ)": 151.4, "r²SCAN-D4": 145.2, "LC-ωPBE-D3(BJ)": 173.5, "ωB97M-V in C-PCM": 142.4}, {"member": "Ge(OH)F₂–SiH₃", "ωB97M-V": 150.7, "PBE0-D3(BJ)": 150.1, "r²SCAN-D4": 132.0, "LC-ωPBE-D3(BJ)": 166.3, "CCSD(T)": 176.5, "ωB97M-V in C-PCM": 135.8}, {"member": "GeF₃–SiH₃", "ωB97M-V": 144.2, "PBE0-D3(BJ)": 139.5, "r²SCAN-D4": 113.4, "LC-ωPBE-D3(BJ)": 156.2, "CCSD(T)": 172.9, "ωB97M-V in C-PCM": 133.3}], "agreement": {"margin": 4.0, "all methods": {"on_each_member's_sign": {"agree": 4, "disagree": 0}, "on_each_pair's_order": {"agree": 2, "disagree": 1, "too_close_to_tell": 3}}, "PBE0-D3(BJ) against ωB97M-V": {"on_each_member's_sign": {"agree": 4, "disagree": 0}, "on_each_pair's_order": {"agree": 4, "disagree": 0, "too_close_to_tell": 2}, "mean_difference": -3.07, "mean_absolute_difference_as_percent_of_the_mean_size": 2.1, "mean_absolute_difference_in_changes_between_members_as_percent_of_their_mean_size": 27.1}, "r²SCAN-D4 against ωB97M-V": {"on_each_member's_sign": {"agree": 4, "disagree": 0}, "on_each_pair's_order": {"agree": 4, "disagree": 0, "too_close_to_tell": 2}, "mean_difference": -16.6, "mean_absolute_difference_as_percent_of_the_mean_size": 11.2, "mean_absolute_difference_in_changes_between_members_as_percent_of_their_mean_size": 161.1}, "LC-ωPBE-D3(BJ) against ωB97M-V": {"on_each_member's_sign": {"agree": 4, "disagree": 0}, "on_each_pair's_order": {"agree": 5, "disagree": 0, "too_close_to_tell": 1}, "mean_difference": 16.2, "mean_absolute_difference_as_percent_of_the_mean_size": 10.9, "mean_absolute_difference_in_changes_between_members_as_percent_of_their_mean_size": 47.2}, "ωB97M-V in C-PCM against ωB97M-V": {"on_each_member's_sign": {"agree": 4, "disagree": 0}, "on_each_pair's_order": {"agree": 4, "disagree": 0, "too_close_to_tell": 2}, "mean_difference": -13.6, "mean_absolute_difference_as_percent_of_the_mean_size": 9.2, "mean_absolute_difference_in_changes_between_members_as_percent_of_their_mean_size": 29.4}, "CCSD(T) against ωB97M-V": {"on_each_member's_sign": {"agree": 3, "disagree": 0}, "on_each_pair's_order": {"agree": 1, "disagree": 0, "too_close_to_tell": 2}, "mean_difference": 22.1, "mean_absolute_difference_as_percent_of_the_mean_size": 15.2, "mean_absolute_difference_in_changes_between_members_as_percent_of_their_mean_size": 173.5}}}]}